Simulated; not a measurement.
{"formula": "Rb3OBr", "space_group": "Pnma", "property": "orbital make-up of the electronic states", "method": {"name": "r²SCAN+rVV10, with Löwdin's projections of the states", "program": "our DFT code", "known_error": "In our tests on 61 crystals, our DFT code and VASP agreed within 0.05 eV on a centre and 1 point on a share nine times in ten, but another choice of orbitals often changes a share by 10 to 60% of itself, and typically moves a centre by 0.1 eV, or by 0.3 for an early metal's d and 0.7 for a metal's p."}, "notes": ["Our DFT code projects the states on free atoms' orbitals, made orthogonal by Löwdin's method, and our own script averages over energy, so counts and shares are approximate.", "A shell's centre is the mean energy of the middle 80% of its filled states, over all its element's atoms, and its marks are the means around their 10% and 90% points. Its count includes its share of the bonds, so a formally empty shell has one too.", "What a shell has below the lowest energy that is counted, as in the 2s bands of N, O and F, is left out, so its count can be short.", "Energies are from the valence-band top, and states are counted down to −12 eV, or −17 for Rb 4p. A shell may have gaps between its marks, so its centre is a mean and needn't be a level. Weight in a distant band can pull a mark far out, and the centre too.", "The shares of the highest filled and the lowest empty state are means over any states that are degenerate with them. Those within 0.3 eV can differ, since a flatter band nearby can outweigh that state.", "These states are calculated without spin–orbit coupling, which would split Br 4p and Rb 4p.", "The remaining notes are on the crystal's structure and ground state.", "The gap in r²SCAN+rVV10 is typically 20 to 30% too narrow, by our tests."], "caution": "Some of these results are doubtful; see the notes after them.", "values": {"filled_shells": {"Rb 4p": {"electrons_per_atom": 6.0, "centre_eV": -11.2, "lower_mark_eV": -11.7, "upper_mark_eV": -10.7}, "O 2p": {"electrons_per_atom": 5.4, "centre_eV": -0.22, "lower_mark_eV": -0.4, "upper_mark_eV": -0.1}, "Br 4p": {"electrons_per_atom": 5.8, "centre_eV": -3.76, "lower_mark_eV": -4.0, "upper_mark_eV": -3.4}}, "shares_within_0.3_eV_of_the_valence_band_top_percent": {"O 2p": 90, "the rest": 9}, "shares_within_0.3_eV_of_the_conduction_band_bottom_percent": {"O 2p": 3, "Br 4p": 1, "the rest": 97}, "shares_of_the_highest_filled_state_percent": {"O 2p": 93, "the rest": 7}, "shares_of_the_lowest_empty_state_percent": {"the rest": 100}}, "structure": {"cell": {"a": 8.928, "b": 4.317, "c": 16.013}, "sites": [["Rb", "4c", 0.0234, 0.25, 0.0933], ["Rb", "4c", 0.1746, 0.25, 0.4992], ["Rb", "4c", 0.2933, 0.25, 0.7946], ["O", "4c", 0.1687, 0.25, 0.9397], ["Br", "4c", 0.4115, 0.25, 0.1721]], "relaxed_in": "r²SCAN+rVV10", "starting_structure": "a guess, made by putting other elements into another crystal's structure, and relaxing or resizing it with learned potentials"}, "ground_state": {"method": "r²SCAN+rVV10", "program": "our DFT code", "energy_above_hull_meV_per_atom": 0, "magnetic_order": "none"}, "notes_on_the_results": {"notes": ["The highest energy at which Rb 4p holds most of the states is −10.58 eV, and the next band begins 6.35 eV above that.", "The rest of the states lies in shells that aren't named, such as most elements' outer s, or in no orbital, as between the atoms. At the conduction-band bottom it is so large that the named shells are a poor description. Most metals' empty p shells aren't projected on, so their neighbours' counts and shares take in part of that weight."]}, "run_times": {"this_property": ["Our DFT code, r²SCAN+rVV10 single point with density of states (20 atoms, 54 k-points, 364-point k-mesh for the density of states): 50 s on 16 vCPUs (AMD EPYC)."]}}